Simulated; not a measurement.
{"formula": "Ba4Bi2O9", "space_group": "P-1", "property": "infrared spectrum", "method": {"name": "r²SCAN, from the harmonic vibrations at Γ and the Born charges", "program": "dft", "known_error": "In our tests of r²SCAN on 200 measured infrared and Raman lines of 41 crystals, half of the frequencies were within 1.6% and nine in ten within 7%, soft ones worst, but no intensity was compared with a measurement."}, "notes": ["By symmetry, the optical modes are 42Ag, seen in Raman spectra alone; and 45Au, seen in infrared spectra alone.", "Only a few kinds of bond are examined in naming a mode's motion, so it may also stretch others.", "The lines are at their harmonic, transverse frequencies. Stability away from Γ wasn't calculated. Intensities are areas, averaged over directions and for a mole of the formula as it's written. A relative one has the largest as 100, and is null where symmetry forbids the line. Only the main shares of the kinetic energy are given.", "The values leave out spin–orbit coupling.", "The remaining notes are on the crystal's structure and ground state.", "The gap in r²SCAN is typically 20 to 30% too narrow, by our tests."], "caution": "Some of these results are doubtful; see the notes after them.", "structure": {"cell": {"a": 6.242, "b": 8.797, "c": 11.012, "alpha": 113.94, "beta": 105.86, "gamma": 90.93}, "sites": [["Ba", "2i", 0.151, 0.3879, 0.3097], ["Ba", "2i", 0.1507, 0.9104, 0.3111], ["Ba", "2i", 0.3263, 0.3265, 0.6594], ["Ba", "2i", 0.4948, 0.7435, 0.9952], ["Bi", "1a", 0, 0, 0], ["Bi", "1c", 0, 0.5, 0], ["Bi", "2i", 0.3484, 0.8445, 0.6771], ["O", "2i", 0.0547, 0.7604, 1.0048], ["O", "2i", 0.0675, 0.8115, 0.5141], ["O", "2i", 0.1261, 0.9347, 0.8263], ["O", "2i", 0.2238, 0.425, 0.8883], ["O", "2i", 0.2553, 0.5732, 0.1871], ["O", "2i", 0.2858, 0.6229, 0.687], ["O", "2i", 0.3267, 0.112, 0.1364], ["O", "2i", 0.4318, 0.2324, 0.4375], ["O", "2i", 0.4349, 0.0906, 0.7291]], "relaxed_in": "r²SCAN", "starting_structure": "a guess, made by putting other elements into another crystal's structure, and relaxing or resizing it with learned potentials"}, "values": {"infrared_active_lines": 45, "strongest_line_cm-1": 238, "its_intensity_km_per_mol": 1016, "total_intensity_km_per_mol": 10638, "highest_polar_longitudinal_frequency_cm-1": 642, "lines": [{"frequency_cm-1": 36, "symmetry": "Ag", "relative_intensity": null, "raman_active": true, "kinetic_energy": "Ba 64%, O 29%"}, {"frequency_cm-1": 49, "symmetry": "Ag", "relative_intensity": null, "raman_active": true, "kinetic_energy": "Ba 76%, O 20%"}, {"frequency_cm-1": 53, "symmetry": "Ag", "relative_intensity": null, "raman_active": true, "kinetic_energy": "Ba 55%, Bi 25%, O 20%"}, {"frequency_cm-1": 54, "symmetry": "Au", "relative_intensity": 1, "raman_active": false, "kinetic_energy": "Ba 60%, O 21%, Bi 19%"}, {"frequency_cm-1": 58, "symmetry": "Ag", "relative_intensity": null, "raman_active": true, "kinetic_energy": "Ba 55%, Bi 27%, O 18%"}, {"frequency_cm-1": 59, "symmetry": "Au", "relative_intensity": 1, "raman_active": false, "kinetic_energy": "Ba 72%, Bi 20%"}, {"frequency_cm-1": 65, "symmetry": "Au", "relative_intensity": 1, "raman_active": false, "kinetic_energy": "Ba 89%"}, {"frequency_cm-1": 67, "symmetry": "Au", "relative_intensity": 5, "raman_active": false, "kinetic_energy": "Ba 58%, Bi 25%, O 16%"}, {"frequency_cm-1": 74, "symmetry": "Au", "relative_intensity": 5, "raman_active": false, "kinetic_energy": "Ba 55%, Bi 30%"}, {"frequency_cm-1": 74, "symmetry": "Ag", "relative_intensity": null, "raman_active": true, "kinetic_energy": "Ba 68%, Bi 23%"}, {"frequency_cm-1": 79, "symmetry": "Ag", "relative_intensity": null, "raman_active": true, "kinetic_energy": "Ba 55%, O 42%"}, {"frequency_cm-1": 80, "symmetry": "Ag", "relative_intensity": null, "raman_active": true, "kinetic_energy": "Ba 94%"}, {"frequency_cm-1": 82, "symmetry": "Ag", "relative_intensity": null, "raman_active": true, "kinetic_energy": "Ba 78%, O 19%"}, {"frequency_cm-1": 83, "symmetry": "Au", "relative_intensity": 4, "raman_active": false, "kinetic_energy": "Ba 46%, Bi 39%"}, {"frequency_cm-1": 88, "symmetry": "Au", "relative_intensity": 11, "raman_active": false, "kinetic_energy": "Ba 38%, Bi 34%, O 29%"}, {"frequency_cm-1": 89, "symmetry": "Ag", "relative_intensity": null, "raman_active": true, "kinetic_energy": "Ba 56%, Bi 26%, O 18%"}, {"frequency_cm-1": 90, "symmetry": "Ag", "relative_intensity": null, "raman_active": true, "kinetic_energy": "Ba 59%, O 22%, Bi 19%"}, {"frequency_cm-1": 92, "symmetry": "Au", "relative_intensity": 8, "raman_active": false, "kinetic_energy": "Ba 63%, Bi 27%"}, {"frequency_cm-1": 98, "symmetry": "Au", "relative_intensity": 7, "raman_active": false, "kinetic_energy": "Ba 60%, O 23%, Bi 17%"}, {"frequency_cm-1": 100, "symmetry": "Ag", "relative_intensity": null, "raman_active": true, "kinetic_energy": "Ba 58%, Bi 25%, O 17%"}, {"frequency_cm-1": 102, "symmetry": "Au", "relative_intensity": 9, "raman_active": false, "kinetic_energy": "Ba 50%, O 27%, Bi 23%"}, {"frequency_cm-1": 106, "symmetry": "Ag", "relative_intensity": null, "raman_active": true, "kinetic_energy": "Ba 85%"}, {"frequency_cm-1": 107, "symmetry": "Au", "relative_intensity": 1, "raman_active": false, "kinetic_energy": "Ba 61%, Bi 26%"}, {"frequency_cm-1": 111, "symmetry": "Au", "relative_intensity": 27, "raman_active": false, "kinetic_energy": "Ba 55%, Bi 26%, O 19%"}, {"frequency_cm-1": 117, "symmetry": "Ag", "relative_intensity": null, "raman_active": true, "kinetic_energy": "Ba 57%, O 33%"}, {"frequency_cm-1": 117, "symmetry": "Ag", "relative_intensity": null, "raman_active": true, "kinetic_energy": "Ba 65%, O 29%"}, {"frequency_cm-1": 121, "symmetry": "Au", "relative_intensity": 6, "raman_active": false, "kinetic_energy": "Bi 44%, Ba 30%, O 26%"}, {"frequency_cm-1": 128, "symmetry": "Au", "relative_intensity": 16, "raman_active": false, "kinetic_energy": "Ba 54%, Bi 27%, O 19%"}, {"frequency_cm-1": 132, "symmetry": "Ag", "relative_intensity": null, "raman_active": true, "kinetic_energy": "O 53%, Ba 44%"}, {"frequency_cm-1": 132, "symmetry": "Au", "relative_intensity": 19, "raman_active": false, "kinetic_energy": "Ba 55%, Bi 24%, O 21%"}, {"frequency_cm-1": 134, "symmetry": "Au", "relative_intensity": 21, "raman_active": false, "kinetic_energy": "Ba 62%, O 22%, Bi 16%"}, {"frequency_cm-1": 138, "symmetry": "Ag", "relative_intensity": null, "raman_active": true, "kinetic_energy": "O 59%, Ba 34%"}, {"frequency_cm-1": 142, "symmetry": "Au", "relative_intensity": 23, "raman_active": false, "kinetic_energy": "Bi 43%, Ba 39%, O 18%"}, {"frequency_cm-1": 145, "symmetry": "Ag", "relative_intensity": null, "raman_active": true, "kinetic_energy": "Ba 68%, O 19%"}, {"frequency_cm-1": 149, "symmetry": "Ag", "relative_intensity": null, "raman_active": true, "kinetic_energy": "Ba 69%, O 22%"}, {"frequency_cm-1": 152, "symmetry": "Au", "relative_intensity": 8, "raman_active": false, "kinetic_energy": "O 38%, Bi 38%, Ba 24%"}, {"frequency_cm-1": 153, "symmetry": "Au", "relative_intensity": 8, "raman_active": false, "kinetic_energy": "Bi 49%, O 29%, Ba 22%"}, {"frequency_cm-1": 167, "symmetry": "Ag", "relative_intensity": null, "raman_active": true, "kinetic_energy": "O 76%"}, {"frequency_cm-1": 179, "symmetry": "Au", "relative_intensity": 13, "raman_active": false, "kinetic_energy": "O 75%, Bi 18%"}, {"frequency_cm-1": 183, "symmetry": "Au", "relative_intensity": 5, "raman_active": false, "kinetic_energy": "O 63%, Bi 26%"}, {"frequency_cm-1": 184, "symmetry": "Ag", "relative_intensity": null, "raman_active": true, "kinetic_energy": "O 69%, Bi 18%"}, {"frequency_cm-1": 186, "symmetry": "Ag", "relative_intensity": null, "raman_active": true, "kinetic_energy": "O 91%"}, {"frequency_cm-1": 194, "symmetry": "Au", "relative_intensity": 56, "raman_active": false, "kinetic_energy": "O 65%, Bi 30%"}, {"frequency_cm-1": 198, "symmetry": "Au", "relative_intensity": 0, "raman_active": false, "kinetic_energy": "O 85%"}, {"frequency_cm-1": 202, "symmetry": "Ag", "relative_intensity": null, "raman_active": true, "kinetic_energy": "O 93%"}, {"frequency_cm-1": 211, "symmetry": "Au", "relative_intensity": 31, "raman_active": false, "kinetic_energy": "O 87%"}, {"frequency_cm-1": 221, "symmetry": "Au", "relative_intensity": 76, "raman_active": false, "kinetic_energy": "O 77%, Bi 19%"}, {"frequency_cm-1": 223, "symmetry": "Ag", "relative_intensity": null, "raman_active": true, "kinetic_energy": "O 92%"}, {"frequency_cm-1": 233, "symmetry": "Au", "relative_intensity": 68, "raman_active": false, "kinetic_energy": "O 81%, Bi 15%"}, {"frequency_cm-1": 238, "symmetry": "Au", "relative_intensity": 100, "raman_active": false, "kinetic_energy": "O 82%"}, {"frequency_cm-1": 238, "symmetry": "Ag", "relative_intensity": null, "raman_active": true, "kinetic_energy": "O 93%"}, {"frequency_cm-1": 244, "symmetry": "Au", "relative_intensity": 44, "raman_active": false, "kinetic_energy": "O 83%, Bi 15%"}, {"frequency_cm-1": 245, "symmetry": "Ag", "relative_intensity": null, "raman_active": true, "kinetic_energy": "O 95%"}, {"frequency_cm-1": 256, "symmetry": "Au", "relative_intensity": 40, "raman_active": false, "kinetic_energy": "O 91%"}, {"frequency_cm-1": 258, "symmetry": "Ag", "relative_intensity": null, "raman_active": true, "kinetic_energy": "O 93%"}, {"frequency_cm-1": 270, "symmetry": "Au", "relative_intensity": 2, "raman_active": false, "kinetic_energy": "O 86%"}, {"frequency_cm-1": 279, "symmetry": "Au", "relative_intensity": 10, "raman_active": false, "kinetic_energy": "O 87%"}, {"frequency_cm-1": 279, "symmetry": "Ag", "relative_intensity": null, "raman_active": true, "kinetic_energy": "O 99%"}, {"frequency_cm-1": 286, "symmetry": "Ag", "relative_intensity": null, "raman_active": true, "kinetic_energy": "O 91%"}, {"frequency_cm-1": 291, "symmetry": "Au", "relative_intensity": 8, "raman_active": false, "kinetic_energy": "O 84%"}, {"frequency_cm-1": 295, "symmetry": "Au", "relative_intensity": 22, "raman_active": false, "kinetic_energy": "O 95%"}, {"frequency_cm-1": 299, "symmetry": "Au", "relative_intensity": 7, "raman_active": false, "kinetic_energy": "O 97%"}, {"frequency_cm-1": 310, "symmetry": "Ag", "relative_intensity": null, "raman_active": true, "kinetic_energy": "O 98%"}, {"frequency_cm-1": 324, "symmetry": "Ag", "relative_intensity": null, "raman_active": true, "kinetic_energy": "O 99%"}, {"frequency_cm-1": 335, "symmetry": "Ag", "relative_intensity": null, "raman_active": true, "kinetic_energy": "O 99%"}, {"frequency_cm-1": 348, "symmetry": "Au", "relative_intensity": 4, "raman_active": false, "kinetic_energy": "O 95%"}, {"frequency_cm-1": 350, "symmetry": "Ag", "relative_intensity": null, "raman_active": true, "kinetic_energy": "O 95%"}, {"frequency_cm-1": 367, "symmetry": "Au", "relative_intensity": 3, "raman_active": false, "kinetic_energy": "O 94%"}, {"frequency_cm-1": 371, "symmetry": "Ag", "relative_intensity": null, "raman_active": true, "kinetic_energy": "O 97%"}, {"frequency_cm-1": 421, "symmetry": "Ag", "relative_intensity": null, "raman_active": true, "kinetic_energy": "O 97%", "motion": "stretches Bi–O"}, {"frequency_cm-1": 433, "symmetry": "Ag", "relative_intensity": null, "raman_active": true, "kinetic_energy": "O 99%", "motion": "stretches Bi–O"}, {"frequency_cm-1": 439, "symmetry": "Au", "relative_intensity": 31, "raman_active": false, "kinetic_energy": "O 97%", "motion": "stretches Bi–O"}, {"frequency_cm-1": 456, "symmetry": "Au", "relative_intensity": 29, "raman_active": false, "kinetic_energy": "O 96%", "motion": "stretches Bi–O"}, {"frequency_cm-1": 477, "symmetry": "Au", "relative_intensity": 37, "raman_active": false, "kinetic_energy": "O 95%", "motion": "stretches Bi–O"}, {"frequency_cm-1": 496, "symmetry": "Ag", "relative_intensity": null, "raman_active": true, "kinetic_energy": "O 100%", "motion": "stretches Bi–O"}, {"frequency_cm-1": 528, "symmetry": "Au", "relative_intensity": 83, "raman_active": false, "kinetic_energy": "O 93%", "motion": "stretches Bi–O"}, {"frequency_cm-1": 550, "symmetry": "Ag", "relative_intensity": null, "raman_active": true, "kinetic_energy": "O 99%", "motion": "stretches Bi–O"}, {"frequency_cm-1": 553, "symmetry": "Ag", "relative_intensity": null, "raman_active": true, "kinetic_energy": "O 96%", "motion": "stretches Bi–O"}, {"frequency_cm-1": 553, "symmetry": "Au", "relative_intensity": 82, "raman_active": false, "kinetic_energy": "O 95%", "motion": "stretches Bi–O"}, {"frequency_cm-1": 556, "symmetry": "Au", "relative_intensity": 24, "raman_active": false, "kinetic_energy": "O 94%", "motion": "stretches Bi–O"}, {"frequency_cm-1": 560, "symmetry": "Ag", "relative_intensity": null, "raman_active": true, "kinetic_energy": "O 97%", "motion": "stretches Bi–O"}, {"frequency_cm-1": 597, "symmetry": "Ag", "relative_intensity": null, "raman_active": true, "kinetic_energy": "O 92%", "motion": "stretches Bi–O"}, {"frequency_cm-1": 598, "symmetry": "Au", "relative_intensity": 76, "raman_active": false, "kinetic_energy": "O 92%", "motion": "stretches Bi–O"}, {"frequency_cm-1": 606, "symmetry": "Ag", "relative_intensity": null, "raman_active": true, "kinetic_energy": "O 99%", "motion": "stretches Bi–O"}, {"frequency_cm-1": 623, "symmetry": "Au", "relative_intensity": 3, "raman_active": false, "kinetic_energy": "O 97%", "motion": "stretches Bi–O"}, {"frequency_cm-1": 629, "symmetry": "Au", "relative_intensity": 9, "raman_active": false, "kinetic_energy": "O 98%", "motion": "stretches Bi–O"}, {"frequency_cm-1": 636, "symmetry": "Ag", "relative_intensity": null, "raman_active": true, "kinetic_energy": "O 99%", "motion": "stretches Bi–O"}]}, "ground_state": {"method": "r²SCAN", "program": "dft", "energy_above_hull_meV_per_atom": 0, "magnetic_order": "none"}, "notes_on_the_results": {"notes": ["The second strongest line, at 528 cm⁻¹, is 83% as strong as the strongest, so a small error could make them change places.", "The Born charges, as means over directions and each element's atoms, are 2.78 for Ba, 4.70 for Bi and −2.28 for O. A line's dipole needn't follow from the mean Born charges, since their principal values run from 2.25 to 3.52 for Ba, from 3.48 to 6.40 for Bi and from −3.96 to −1.58 for O."]}, "run_times": {"this_property": ["r²SCAN DFPT Γ-point phonons, permittivity and Born charges with their ground state (30 atoms, 48 k-points, further k-points of its own for the field's response): 4.4 min on 16 vCPUs (AMD EPYC)."]}}